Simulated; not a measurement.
{"series": "Pairs of Zn on a site of Al with a defect on a site of Al in wurtzite AlN, at the charge -1", "what_changes": "the partner", "about": "These values are gathered from the members' own records, and the series may have further members that aren't given here. A pair of members is compared in the methods that have both. The methods disagree on it if two put it in opposite orders, each by more than any stated margin, and it's otherwise too close to tell if one is within that margin. Signs are counted likewise. A percentage is null where the mean size is within the margin. Agreement between methods doesn't show that they're right.", "quantities": [{"quantity": "the relaxation volume with the Fermi level tied to the valence band's edge, in Å³", "methods_and_checks": ["Plane-wave PAW DFT, from supercells' stresses, with each method on its own lattice. Against measurements, and as a share of their mean size, HSE06 missed the volumes of 12 dopants in Si, Ge, GaAs and diamond by 20% on average, the pressure shifts of 16 levels in Si, Ge, GaAs and InP by 19%, and the traceless dipoles of 6 defects in Si and diamond by 26%, with every clear sign right. Most of those levels' shifts are largely the band's own. No other host was checked, and so no oxide or nitride."], "members": [{"member": "Be on a site of Al", "HSE06": 0.0, "DD-r²SCAN": 0.2, "r²SCAN": -0.7}, {"member": "Ca on a site of Al", "HSE06": 15.9, "DD-r²SCAN": 15.8, "r²SCAN": 15.4}, {"member": "Hf on a site of Al", "HSE06": 13.3, "DD-r²SCAN": 13.1, "r²SCAN": 13.0}, {"member": "Li on a site of Al", "HSE06": 8.2, "DD-r²SCAN": 8.1, "r²SCAN": 7.3}, {"member": "Mg on a site of Al", "HSE06": 8.8, "DD-r²SCAN": 8.7, "r²SCAN": 8.1}, {"member": "Ti on a site of Al", "HSE06": 8.8, "DD-r²SCAN": 8.8, "r²SCAN": 8.4}, {"member": "Y on a site of Al", "HSE06": 16.5, "DD-r²SCAN": 16.4, "r²SCAN": 16.3}, {"member": "Zn on a site of Al", "HSE06": 7.8, "DD-r²SCAN": 7.7, "r²SCAN": 6.9}, {"member": "Zr on a site of Al", "HSE06": 13.3, "DD-r²SCAN": 13.4, "r²SCAN": 13.2}, {"member": "a vacancy of Al", "HSE06": 8.1, "DD-r²SCAN": 8.2, "r²SCAN": 7.3}], "agreement": {"margin": 0.7, "all methods": {"on_each_member's_sign": {"agree": 9, "disagree": 0, "too_close_to_tell": 1}, "on_each_pair's_order": {"agree": 35, "disagree": 0, "too_close_to_tell": 10}}, "DD-r²SCAN against HSE06": {"on_each_member's_sign": {"agree": 9, "disagree": 0, "too_close_to_tell": 1}, "on_each_pair's_order": {"agree": 35, "disagree": 0, "too_close_to_tell": 10}, "mean_difference": -0.03, "mean_absolute_difference_as_percent_of_the_mean_size": 1.1, "mean_absolute_difference_in_changes_between_members_as_percent_of_their_mean_size": 2.6}, "r²SCAN against HSE06": {"on_each_member's_sign": {"agree": 9, "disagree": 0, "too_close_to_tell": 1}, "on_each_pair's_order": {"agree": 35, "disagree": 0, "too_close_to_tell": 10}, "mean_difference": -0.55, "mean_absolute_difference_as_percent_of_the_mean_size": 5.5, "mean_absolute_difference_in_changes_between_members_as_percent_of_their_mean_size": 6.4}}}]}